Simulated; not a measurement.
{"material": "Cmcm HfGe₂(010) on R3m MoS₂(0001)", "family": "metals on semiconductors and insulators", "design": {"substrate": "MoS2 R3m", "film": "HfGe2", "fit": 1}, "method": "One abrupt interface between two stoichiometric slabs in vacuum, at 0 K, with the film strained to the substrate. Indices are on the axes of each space group's standard setting. Each crystal was relaxed beforehand in r²SCAN+rVV10 in VASP. The learned potential PET-MAD ranked its faces and endings, and with D3 chose the arrangement, and but for magnetic metals and some other magnets set the film's thinning and inner displacements and each slab's far face, which DFT holds as they are. r²SCAN+rVV10 in our DFT code (PAW, 480 eV, dipole correction) relaxed up to 6 Å on each side of the interface, and the same atoms of each slab alone, for up to three pairs of endings. The values are those of the pair with the highest work of separation less the cost of its two cuts, which is the potential's less what the bare slabs gain in DFT. Band edges are those of the unstrained bulk crystals in HSE06, plus any spin–orbit shift from r²SCAN in VASP, lined up by the atoms' potentials in each slab's middle, and followed to the interface along any field there.", "check_against_measurements": {"summary": "The barriers were compared with published measurements on 249 pairs, whatever face was measured and with a pair's two barriers related by its measured gap, and were 0.45 eV off for electrons and 0.53 for holes (root mean square), with the largest misses on wide gaps. Their differences between two substrates under one metal beat predicting none, though for electrons only narrowly without the gaps of over 5 eV, but those between two metals on one substrate didn't: they were 0.44 eV off against 0.38, though 70% of those measured at 0.2 eV or more had the right sign. The works were compared with those of 62 pairs, mostly from liquid drops on ceramics or glass and then raised by 28% (the median by which the solid metals' calculated surface energies exceed their liquids' measured surface tensions), and were 0.76 J/m² too high on average, most of all on nitrides, SiC and diamond, and their differences were worse than predicting none (1.04 against 0.54 J/m²). The dipole is unchecked. Where two metals' barriers were calculated to differ by 0.65 eV or more, the measured difference was typically a third of that, so a ranking of metals is the calculation's, and may not hold in real contacts. The 25 electron barriers that were calculated at 0.6 eV or less, with 1.5 eV or more for holes, were 0.5 eV too low on average. About a fifth of the library was added after this comparison: most of its magnets, ordered alloys and semimetals, every crystal of over 24 atoms, and those with Pr, Nd or a noble gas. Eleven electron barriers with those metals, seven of them Cr's, were then 0.77 eV off, or 0.43 without Cr on BN, which was 2.2 eV too low. Three more were stopped unfinished.", "properties": {"electron barrier": {"bar": "missed, with an error in a change of substrate of 0.63 eV, against a bar of 0.40 and 1.31 for predicting no change", "least_change_taken_as_resolved": "0.65 eV"}, "hole barrier": {"bar": "missed, with an error in a change of substrate of 0.80 eV, against a bar of 0.40 and 1.71 for predicting no change", "least_change_taken_as_resolved": "0.8 eV"}}, "failed": {"a barrier's change between two metals on one substrate": "an error of 0.44 eV, against a bar of 0.40 and 0.38 for predicting no change", "work of separation": "an error in a change of 1.04 J/m², against a bar of 0.45 and 0.54 for predicting no change"}}, "known_limit": "Against measurements of liquid metals on crystals with a gap, this method's works of separation did worse than predicting no change. They are those of ideal, clean faces, and can be many times the measured ones, above all on diamond, SiC and nitrides. Our DFT code often warns that a k-mesh, which is shifted off Γ, lacks the crystal's symmetry. For 107 bulk crystals with that warning, the HSE06 gaps were within 0.1 eV of VASP's. Its effect on the slabs is untested.", "warnings": ["Nothing tests how far the two crystals would react in time, or whether this interface could be grown. Other faces, endings or oxygen contents can give very different values."], "substrate": {"formula": "MoS2", "space_group": "R3m", "lattice_lengths_A": [3.178, 3.178, 18.608], "face": "(0001)", "cells_in_the_ending": 1, "outer_planes_before_relaxing": "S, Mo at 1.6 Å", "on_the_relaxed_bare_face": "each element's outermost atom lies at a depth of 0.0 Å for S and 1.6 Å for Mo", "hse06_gap_eV": 1.41, "r2scan_rvv10_gap_without_spin_orbit_coupling_eV": 1.02, "spin_orbit_coupling_included": true, "bare_ionisation_energy_eV": 5.74, "bare_electron_affinity_eV": 4.33}, "film": {"formula": "HfGe2", "space_group": "Cmcm", "lattice_lengths_A": [3.78, 14.938, 3.733], "face": "(010)", "cells_in_the_ending": 1, "outer_planes_before_relaxing": "Hf, Ge at 0.7 Å, Ge at 2.5 Å", "on_the_relaxed_bare_face": "each element's outermost atom lies at a depth of 0.0 Å for Ge and 0.2 Å for Hf", "note": "The lattice lengths are the unstrained crystal's, and the bare levels the strained film's.", "bare_work_function_eV": 3.8}, "fit": "3 cells of HfGe₂(010) on 5 of MoS₂(0001), with [101] along [10-10], in 43.7 Å² and 96 atoms; the film is strained by +3.7% and −0.4% in the plane and −1.3% along its normal", "values": {"electron_barrier_eV": 0.4, "hole_barrier_eV": 1.01, "work_of_separation_J_per_m2": 1.16, "shortest_distance_across_A": 2.4, "interface_dipole_eV": -0.92}, "standard_errors": {}, "definitions": {"electron_barrier_eV": "The substrate's conduction edge less the Fermi level.", "hole_barrier_eV": "The Fermi level less the substrate's valence edge.", "work_of_separation_J_per_m2": "The energy to part the interface into two relaxed slabs, with the film still strained.", "shortest_distance_across_A": "The shortest distance between an atom of the substrate and one of the film.", "interface_dipole_eV": "How far joining raises the film's levels against the substrate's, from where a common vacuum level puts them."}, "search": ["the learned potential PET-MAD, with D3's dispersion, relaxed 32 placings of 2 pairs of endings, and has a work of separation of 0.99 J/m² for this one", "MoS₂ ends, before relaxing and in one cell of its face, in S, Mo at 1.6 Å", "HfGe₂ ends, before relaxing and in one cell of its face, in Hf, Ge at 0.7 Å, Ge at 2.5 Å"], "other_endings": ["in the same DFT with HfGe₂ ending in Ge₂, Hf at 2.2 Å, Ge at 2.9 Å, which ranks 0.77 J/m² behind: electron barrier 0.80 eV, hole barrier 0.61 eV, dipole +0.02 eV and work of separation 0.42 J/m², with a bare work function of 5.14 eV for HfGe₂ and Ge–S nearest across (its joined cell's furthest atom, of Ge, moved 0.22 Å)"], "bonding": "shortest distance across 2.40 Å (Ge–S, the film's atom first); contacts within 1.17 times their covalent radii and 0.7 Å of both atoms' shortest: Ge–S 2.3 per nm² at 2.40 Å, Hf–S 9.1 per nm² at 2.64–2.95 Å", "structure": {"cell_A": [[0.0, 5.504, 0.0], [-7.944, -2.752, 0.0], [0.0, 0.0, 50.4]], "symbols": "S Mo S S Mo S S Mo S S Mo S S Mo S S Mo S S Mo S S Mo S S Mo S S Mo S S Mo S S Mo S S Mo S S Mo S S Mo S S Mo S S Mo S S Mo S S Mo S S Mo S Ge Ge Hf Ge Ge Hf Ge Ge Hf Ge Ge Hf Ge Ge Hf Ge Ge Hf Ge Ge Hf Ge Ge Hf Ge Ge Hf Ge Ge Hf Ge Ge Hf Ge Ge Hf", "substrate_atoms": 60, "positions_from_the_learned_potential_A": [[-4.77, 0.93, 6.95], [-4.77, 2.76, 8.5], [-4.77, 0.93, 10.06], [-6.36, 0.0, 13.09], [-6.36, 1.83, 14.64], [-6.36, 0.0, 16.2], [-6.36, 1.83, 19.29], [-4.77, 0.92, 20.85], [-6.36, 1.83, 22.4], [-4.79, 0.93, 25.45], [-4.75, 2.75, 27.03], [-4.7, 0.9, 28.62], [-1.59, 0.93, 6.95], [-1.59, 2.76, 8.5], [-1.59, 0.93, 10.06], [-3.18, 0.0, 13.09], [-3.18, 1.83, 14.64], [-3.18, 0.0, 16.2], [-3.18, 1.83, 19.29], [-1.59, 0.92, 20.85], [-3.18, 1.83, 22.4], [-1.58, 0.88, 25.35], [-1.59, 2.76, 26.89], [-1.58, 0.91, 28.35], [-3.18, 3.68, 6.95], [-3.18, 0.01, 8.5], [-3.18, 3.68, 10.06], [-4.77, 2.75, 13.09], [-4.77, -0.92, 14.64], [-4.77, 2.75, 16.2], [-4.77, -0.92, 19.29], [-3.18, 3.67, 20.85], [-4.77, -0.92, 22.4], [-3.22, 3.64, 25.37], [-3.19, -0.04, 26.93], [-3.08, 3.67, 28.52], [-6.36, -1.83, 6.95], [-6.36, 0.01, 8.5], [-6.36, -1.82, 10.06], [-0.0, 0.0, 13.09], [-0.0, 1.83, 14.64], [-7.94, -2.75, 16.2], [-0.0, 1.83, 19.29], [-6.36, -1.83, 20.85], [-7.94, -0.92, 22.4], [-6.32, -1.82, 25.46], [-6.36, 0.0, 27.03], [-6.42, -1.86, 28.62], [-0.0, 3.68, 6.95], [-0.0, 0.01, 8.5], [-0.0, 3.68, 10.06], [-1.59, 2.75, 13.09], [-1.59, 4.59, 14.64], [-1.59, 2.75, 16.2], [-1.59, 4.59, 19.29], [-0.0, 3.67, 20.85], [-1.59, 4.59, 22.4], [-7.9, 0.89, 25.37], [-7.92, 2.71, 26.93], [-0.09, 3.67, 28.52], [-2.89, 2.28, 43.44], [-2.89, -0.48, 43.45], [-4.22, 3.65, 41.17], [-1.57, 3.65, 40.85], [-5.55, 2.27, 38.96], [-2.9, 2.28, 38.29], [-1.57, 3.65, 36.15], [-4.22, 3.65, 36.15], [-2.91, -0.54, 34.04], [-2.83, 2.2, 33.21], [-4.22, 3.66, 31.5], [-4.23, 0.9, 31.23], [-0.25, 5.04, 43.44], [-0.24, 2.27, 43.45], [-1.57, 0.9, 41.17], [-6.87, -1.85, 40.85], [-2.9, -0.48, 38.96], [-0.25, 5.03, 38.29], [-6.87, -1.86, 36.15], [-1.57, 0.9, 36.15], [-0.24, 2.34, 34.04], [-0.32, 5.1, 33.2], [-1.58, 0.9, 30.77], [-1.57, 3.66, 31.07], [-5.54, -0.47, 43.44], [-5.54, 2.27, 43.45], [-6.87, 0.9, 41.17], [-4.22, 0.9, 40.85], [-0.25, 2.27, 38.96], [-5.55, -0.48, 38.29], [-4.22, 0.9, 36.15], [-6.87, 0.9, 36.15], [-5.55, 2.27, 34.04], [-5.55, -0.48, 33.35], [-6.88, 0.89, 31.5], [-6.86, -1.85, 31.23]], "relaxed_positions_A": [[-4.77, 0.93, 6.95], [-4.77, 2.76, 8.5], [-4.77, 0.93, 10.06], [-6.36, 0.0, 13.09], [-6.36, 1.83, 14.64], [-6.36, 0.0, 16.2], [-6.36, 1.83, 19.29], [-4.77, 0.92, 20.85], [-6.36, 1.83, 22.4], [-4.8, 0.93, 25.48], [-4.75, 2.75, 27.05], [-4.71, 0.89, 28.64], [-1.59, 0.93, 6.95], [-1.59, 2.76, 8.5], [-1.59, 0.93, 10.06], [-3.18, 0.0, 13.09], [-3.18, 1.83, 14.64], [-3.18, 0.0, 16.2], [-3.18, 1.83, 19.29], [-1.59, 0.92, 20.85], [-3.18, 1.83, 22.4], [-1.58, 0.88, 25.34], [-1.58, 2.74, 26.89], [-1.58, 0.9, 28.37], [-3.18, 3.68, 6.95], [-3.18, 0.01, 8.5], [-3.18, 3.68, 10.06], [-4.77, 2.75, 13.09], [-4.77, -0.92, 14.64], [-4.77, 2.75, 16.2], [-4.77, -0.92, 19.29], [-3.18, 3.67, 20.85], [-4.77, -0.92, 22.4], [-3.22, 3.64, 25.4], [-3.17, -0.03, 26.93], [-3.08, 3.66, 28.54], [-6.36, -1.83, 6.95], [-6.36, 0.01, 8.5], [-6.36, -1.82, 10.06], [0.0, 0.0, 13.09], [0.0, 1.83, 14.64], [-7.94, -2.75, 16.2], [0.0, 1.83, 19.29], [-6.36, -1.83, 20.85], [-7.94, -0.92, 22.4], [-6.31, -1.83, 25.47], [-6.36, -0.01, 27.04], [-6.41, -1.86, 28.65], [-0.0, 3.68, 6.95], [-0.0, 0.01, 8.5], [-0.0, 3.68, 10.06], [-1.59, 2.75, 13.09], [-1.59, 4.59, 14.64], [-1.59, 2.75, 16.2], [-1.59, 4.59, 19.29], [0.0, 3.67, 20.85], [-1.59, 4.59, 22.4], [-7.89, 0.88, 25.39], [-7.94, 2.72, 26.93], [-0.09, 3.66, 28.54], [-2.9, 2.3, 43.55], [-2.9, -0.46, 43.56], [-4.22, 3.66, 41.28], [-1.58, 3.66, 40.96], [-5.55, 2.29, 39.06], [-2.9, 2.29, 38.4], [-1.58, 3.66, 36.26], [-4.22, 3.66, 36.26], [-2.91, -0.52, 34.13], [-2.84, 2.22, 33.31], [-4.21, 3.67, 31.6], [-4.23, 0.91, 31.25], [-0.25, 5.05, 43.55], [-0.25, 2.29, 43.56], [-1.57, 0.91, 41.28], [-6.87, -1.84, 40.96], [-2.9, -0.47, 39.06], [-0.25, 5.04, 38.4], [-6.87, -1.84, 36.26], [-1.57, 0.91, 36.26], [-0.25, 2.34, 34.13], [-0.31, 5.11, 33.31], [-1.58, 0.91, 30.77], [-1.58, 3.66, 31.09], [-5.55, -0.45, 43.55], [-5.54, 2.29, 43.56], [-6.87, 0.91, 41.28], [-4.23, 0.91, 40.96], [-0.25, 2.29, 39.06], [-5.55, -0.46, 38.4], [-4.22, 0.91, 36.26], [-6.87, 0.91, 36.26], [-5.55, 2.29, 34.13], [-5.55, -0.46, 33.46], [-6.89, 0.91, 31.61], [-6.87, -1.83, 31.25]], "largest_force_eV_per_A": 0.064}, "run_times": ["structure search with the learned potential PET-MAD and D3 (96 atoms): 108 s on 16 vCPUs (Intel Xeon).", "r²SCAN+rVV10 potentials and edges of a bulk crystal in our DFT code (3 atoms): 9 s on 16 vCPUs (AMD EPYC).", "HSE06 band edges of a bulk crystal in our DFT code (3 atoms): 17 s on 16 vCPUs (AMD EPYC).", "r²SCAN+rVV10 relaxation of a slab in our DFT code, 5 runs (36 to 96 atoms): 75 to 991 s each on 16 vCPUs (AMD EPYC, Intel Xeon).", "r²SCAN+rVV10 single point of a slab in our DFT code, 5 runs (36 to 96 atoms): 59 to 338 s each on 16 vCPUs (AMD EPYC, Intel Xeon)."]}